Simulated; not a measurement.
{"reaction": "TiCpCl3 + Si2H6 → TiHCpCl2 + SiH3SiH2Cl", "what": "Exchange of ligands in the gas: Cl on Ti changes places with H on the Si of Si2H6.", "abbreviations": {"Cp": "cyclopentadienyl, C5H5"}, "about": "One reaction of two uncharged molecules in the gas. The first is a precursor for atomic layer or chemical vapour deposition, a fragment of one or the product of its earlier exchanges, and the other a co-reactant, etchant, by-product or radical that it may meet. Such reactions run where doses overlap, and are only analogues of those on a surface. The reaction was listed by rule, so the same pair may react faster in another way, and its molecules may never have been made. Each is taken as a monomer, though some, such as BH3 and many of Al's, dimerise. Formulas show which atoms are joined, and no multiple bonds.", "method": {"program": "PySCF 2.15.1, in Gaussian basis sets with density fitting. Elements beyond Kr have scalar-relativistic core potentials, and lighter ones no relativity.", "search": "The learned potential OrbMol-v2 searched each molecule's shapes, conformers and spins. It sought the path from random guesses with the bonds half made, and by drawing the free molecules together, and followed each saddle down on both sides. Isomers of one complex are taken to interconvert freely.", "structures": "The lowest few forms of each molecule and the lowest path's saddles were relaxed in ωB97X-D3(BJ), in def2-TZVP with def2-SVP on C and H. So were that path's intermediates, and the reactants' complex and the deepest one where the potential binds them by over 34 kJ/mol, in one whole spin. That functional also gave the harmonic vibrations (by finite differences), the dipoles, the Mayer bond orders and the Hirshfeld charges, whose free atoms are spherical, spin-restricted Hartree–Fock ones.", "energies": "Single points on those structures in def2-TZVPD, with no counterpoise correction. ωB97M-V is the main method, and each molecule has the spin that is lowest in it. Open shells are unrestricted, and so is a singlet saddle, pair's complex or molecule with a partly filled d shell, where ωB97X-D3(BJ) finds that lower. Those states were tested for stability only in that functional, from which the others start. The d⁰ molecules of Cr, Ru and Os were tested too, unless a doubt says otherwise, but are taken as open shells only where all four functionals prefer that by 8 kJ/mol or more, since exact exchange favours it. Other singlet molecules are restricted and untested. r²SCAN has no exact exchange, and usually puts barriers too low. Spin–orbit coupling is left out, but for the levels of free O, OH and halogen atoms, which are from separate first-order PBE0 runs in our DFT code.", "CCSD(T)": "On restricted Hartree–Fock orbitals with a frozen core, in def2-TZVPP, plus MP2's change on going to def2-QZVPP. It isn't extrapolated to a complete basis. Transition metals' outer s and p shells, and the d shells of Ga to Br and In to I, are correlated in these valence bases with no counterpoise correction, which overbinds their saddles and complexes (by up to 26 kJ/mol, or 39%, in a few tests in MP2).", "thermal_terms": "Ideal gases at 1 bar, of rigid rotors with unscaled harmonic vibrations, each in one conformer. The entropy of modes under about 100 cm⁻¹ is damped by Grimme's formula. All the methods share these terms.", "rates": "Transition-state theory from the free reactants over each saddle, with Eckart's tunnelling. That is in series with their meeting, as hard spheres 5 Å across, and with the products' parting, by detailed balance with such a meeting (or for a single product, with its falling apart at kT/h). They're forward rates, in the limit of high pressure, with any complex in a steady state. An error of 10 kJ/mol changes one eightfold at 300 °C. The shared entropies' error can be tenfold too, and isn't in the spread."}, "known_errors": ["Against measurements on small molecules, ωB97M-V missed three of our five marks. Its reaction enthalpies are off by 7 kJ/mol on average (8%) in 27 cases with no transition metal, which passed, and by 20 (24%) in 14 with one, which missed. Its 16 rates of abstraction are off threefold on average, which passed. Its 12 other rates are off twentyfold, and their changes between like cases by 106%, which missed. The worst are its only two of transition metals: Ti(NMe2)4 with NH3 is ten million times too slow, for no known reason, and Fe(CO)4 with H2, which changes spin, 20,000 times too fast. Its 20 activation energies are off by 7 kJ/mol (42%), which missed. In that order CCSD(T), which lacks that Ti case, is off by 6%, 16%, elevenfold, eightfold and 21%. Four more cases have no calculated rate. Nearly all the rates are of silanes and germanes, and none is of Mo, W, Ru, Rh or Ir, nor of an exchange between centres, a silylation, an addition to an oxo or a transfer of O.", "In 47 random cases with a rate, most of them small, a separate search from other random starts gave one over ten times higher in 1 (2%), by 300,000 times, and over ten times lower in 2.", "DFT refines only the potential's lowest saddle for a stage, unless that fails. "], "molecules": {"TiCpCl3": {"spin": "singlet", "reacting_bonds": ["Ti–Cl 2.21 Å, order 1.14"], "dipole_D": 4.82, "symmetry_number": 1}, "Si2H6": {"spin": "singlet", "reacting_bonds": ["Si–H 1.49 Å, order 0.95"], "charges_e": ["Si +0.20"], "dipole_D": 0.0, "symmetry_number": 6}, "TiHCpCl2": {"spin": "singlet", "reacting_bonds": ["Ti–H 1.65 Å, order 0.93"], "dipole_D": 4.17, "symmetry_number": 1}, "SiH3SiH2Cl": {"spin": "singlet", "reacting_bonds": ["Si–Cl 2.06 Å, order 1.11"], "charges_e": ["Si +0.25"], "dipole_D": 1.44, "symmetry_number": 1}}, "reaction_enthalpy_at_298_K_kJ_mol": {"ωB97M-V": 55.6, "PW6B95-D3(BJ)": 68.4, "PBE0-D3(BJ)": 67.9, "r²SCAN-D4": 78.1, "CCSD(T)": 67.9, "range": "22.5 kJ/mol, 33% of their mean size", "signs": "agree"}, "of_which_zero_point_kJ_mol": -0.2, "reaction_entropy_at_298_K_J_mol_K": 7.1, "ωB97M-V_reaction_free_energy_at_1_bar_kJ_mol": {"100 °C": 53.2, "200 °C": 52.7, "300 °C": 52.4, "400 °C": 52.0}, "paths": [{"whole_spin": "singlet", "tries": 144, "path": "The lowest found. A lower one may exist.", "stages": [{"saddle_between": "the reactants' complex and the products' complex, by descents on the potential, whose saddle is like this one", "imaginary_mode_cm-1": "228i", "enthalpy_over_the_free_reactants_at_298_K_kJ_mol": {"ωB97M-V": 105.2, "PW6B95-D3(BJ)": 95.3, "PBE0-D3(BJ)": 93.1, "r²SCAN-D4": 103.5, "range": "12.1 kJ/mol, 12% of their mean size", "signs": "agree"}, "of_which_zero_point_kJ_mol": 6.8, "entropy_at_298_K_J_mol_K": -188.5, "parting": ["Ti–Cl 2.44 Å, order 0.64", "Si–H 1.64 Å, order 0.43"], "forming": ["Ti–H 1.75 Å, order 0.47", "Si–Cl 2.33 Å, order 0.62"], "other_bonds_between_the_two": ["Ti–Si 3.10 Å, order 0.22"], "charge_on_the_first_reactants_atoms_e": 0.05, "structure_Å": "Ti 0.00 0.00 0.00; C -1.70 1.21 1.05; H -2.72 1.20 0.68; C -0.68 2.11 0.68; H -0.76 2.89 -0.07; C 0.50 1.75 1.38; H 1.48 2.21 1.26; C 0.20 0.65 2.22; H 0.91 0.11 2.85; C -1.16 0.31 2.01; H -1.68 -0.53 2.47; Cl -0.69 -2.32 0.33; Cl 2.10 -0.78 0.19; Cl 0.30 0.97 -1.99; Si -1.55 -1.84 -3.26; H -0.10 -2.14 -3.18; H -1.77 -0.59 -4.03; H -2.25 -2.96 -3.93; Si -2.40 -1.63 -1.10; H -3.55 -0.67 -1.00; H -1.55 -0.26 -0.78; H -3.08 -2.90 -0.69"}]}], "rates": {"°C": [100, 200, 300, 400], "log10_rate_constant_cm3_per_molecule_and_s": {"ωB97M-V": [-31.1, -27.8, -25.7, -24.2], "PW6B95-D3(BJ)": [-29.7, -26.7, -24.8, -23.4], "PBE0-D3(BJ)": [-29.4, -26.5, -24.6, -23.3], "r²SCAN-D4": [-30.8, -27.6, -25.6, -24.1], "range": [1.7, 1.3, 1.1, 0.9]}, "ωB97M-V_log10_chance_per_collision": [-21.6, -18.4, -16.3, -14.8], "ωB97M-V_limited_at_300_°C_by": "a saddle", "ωB97M-V_tunnelling_factor_at_the_highest_saddle": [1.0, 1.0, 1.0, 1.0]}, "run_times": ["search over shapes, conformers and spins, with the learned potential OrbMol-v2, 4 runs (8 to 14 atoms): 12 to 65 s each on 4 vCPUs (AMD EPYC, Intel Xeon).", "ωB97X-D3(BJ) relaxations and vibrations, and single points in four functionals, in PySCF, 2 runs (14 atoms): 940 to 995 s each on 8 vCPUs (AMD EPYC).", "ωB97X-D3(BJ) relaxations and vibrations, and single points in four functionals, in PySCF, 2 runs (8 atoms): 60 to 114 s each on 4 vCPUs (AMD EPYC, Intel Xeon).", "search for a reaction's path, with the learned potential OrbMol-v2, 2 runs (22 atoms): 953 to 977 s each on 16 vCPUs (AMD EPYC).", "ωB97X-D3(BJ) saddle search and vibrations, and single points in four functionals, in PySCF (22 atoms): 2,490 s on 16 vCPUs (AMD EPYC).", "CCSD(T) in a triple-zeta basis, and MP2 in that and a quadruple-zeta one, in PySCF (14 atoms): 2,905 s on 32 vCPUs (AMD EPYC).", "CCSD(T) in a triple-zeta basis, and MP2 in that and a quadruple-zeta one, in PySCF, 2 runs (8 atoms): 59 to 179 s each on 4 vCPUs (AMD EPYC).", "CCSD(T) in a triple-zeta basis, and MP2 in that and a quadruple-zeta one, in PySCF (14 atoms): 2,395 s on 16 vCPUs (AMD EPYC)."]}